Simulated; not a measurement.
{"property": "local vibrational modes of a defect", "host": "β-Si₃N₄", "formula": "Si3N4", "defect": "Ti on a site of Si paired with an interstitial H", "symbol": "Ti_Si–H_i", "charge": "+1", "space_group_of_the_host": "P6_3/m", "series": ["Local modes of an interstitial H paired with another defect, in β-Si₃N₄", "Local modes of Ti_Si–H_i in β-Si₃N₄, by charge", "Local modes of Ti_Si–H_i(+1) across hosts"], "method": "Every value is calculated by DFT, and not measured, in the plane-wave PAW program VASP 6.6.1, and is in the meta-GGA r²SCAN unless it's under another method's name. The cell has 84 sites, on the lattice of r²SCAN in our DFT code, with one mean-value k-point, a cutoff of 500 eV and the PAW files H_GW, N_GW_new, Si and Ti_sv_GW. Its charge has a uniform background, and its forces no correction for that. Each run began with a rough one in PBEsol, from neutral atoms, whose mismatch in charge can set off a BRMIX warning there. The form and spin that it starts from were the lowest at this charge in HSE06, in a search of many sites, shapes and spins in our DFT code, on an earlier build, in which this charge is stable for some Fermi levels. That leaves out states whose carrier spreads into the host's bands. Such a search misses a lower form in about 4% of cases. r²SCAN relaxed that start, and moved the light atom (H#1) by ±0.02 Å along three axes. The other force constants began as the perfect supercell's in r²SCAN, with guessed springs for new bonds. Those that a local mode needs were then calculated, by further moves along it, until at least 95% of it lay along calculated moves. That analysis is by our own code. To compare methods, the screened hybrid HSE06 and the GGAs PBEsol and RPBE were each set to relax the defect in that cell, and to move it there along the highest of those modes, up to three (only the highest of a degenerate set), allowing for a small change in their shape. All keep that one lattice. Each method's own would change its values. A stretch's anharmonic levels solve Schrödinger's equation on r²SCAN's curve along that mode alone. That leaves out its coupling to bends, rotation and the neighbours' own motion, which matters most for H between two atoms or in a strong hydrogen bond. There is no dispersion term, spin–orbit coupling, temperature or zero-point expansion of the lattice.", "lab_check": "For modes of H, r²SCAN passed a check against 43 measured lines, mostly stretches, in Si, Ge, III–V and II–VI compounds and oxides. Taking the anharmonic fundamental where one is given, it was 3.3% off on average and 12% at worst, and its changes between defects in one host were 15% off, with the right sign in all 61 that were over 3%. Ten of those stretches have only a harmonic value, which was 5% too high on average. With the same anharmonic shifts, HSE06 was about 4% off (mostly too high), PBEsol 6% (mostly too low) and RPBE 3%. Over both H and heavier atoms, 45 isotope shifts were 4.6% off. Most of the measured lines were read in abstracts, reviews and tables, and no mode in a gap of the host's bands was among them.", "known_error": "In 95 defects in oxides, nitrides and other crystals with wide gaps, a cell of about twice this size changed local modes by 0.5% on average and 2.6% at most, but for one that relaxed otherwise. A 2×2×2 k-mesh changed those of about 120 defects by 0.2% on average and 3% at most. Harder PAW files at 950 eV changed 115 defects' modes by 0.5% on average and 7% at most. Moving every atom changed three defects' by at most 0.2%. A mode near a band's edge can count as local in one cell and not in another, and one can be missed if it's weakly localised, above all in a gap, or if it lies mostly on a displaced neighbour. Under 1,000 cm⁻¹ HSE06's values, which come from its forces, are now and then rough. ", "definitions": "A local mode here lies outside the perfect crystal's phonon bands (over 1% above their top, or in a gap and 2.5% clear of them), and has at least 30% of its kinetic energy on the light atoms and their neighbours. The defect's other atoms may have modes of their own, which are given apart, and only where they were calculated and lie over 2% above the bands. The point group is that of the atoms within about 3 Å of the defect, to 0.05 Å. Modes that it makes degenerate are given as one, at their mean, since the cell's shape and its k-points can split them, and can lower the point group too. Wavenumbers are harmonic unless they're called anharmonic, and are for each element's commonest isotope. Whether a mode shows in infrared absorption or Raman scattering isn't calculated. A light atom's force constants and own wavenumbers are with every other atom held, along its three principal axes, and aren't lines of a spectrum. Its quartiles are those of the wavenumbers among which its kinetic energy along that axis is shared once all atoms move. Inside the host's bands these are rough, since they rest mostly on the perfect crystal's force constants, and are no sharp lines. A small v is a vacancy.", "structure_in_r²SCAN": {"shape": "One Ti lies on a 4-fold site of Si, with 4 N at 1.84 to 2.00 Å and 1 H at 2.27 Å. One H lies between the sites, with 1 N at 1.07 Å. Those two atoms are 2.27 Å apart.", "point_group": "C1", "atoms_Å": {"H#1": "0.000 0.000 0.000", "N#2": "0.078 -0.057 -1.067", "Ti#3": "-1.460 1.204 -1.244", "N#4": "-0.028 0.032 1.643", "Si#5": "-0.217 -1.808 -1.212", "Si#6": "1.669 0.741 -1.217", "N#7": "-1.433 2.108 0.379"}, "largest_force_left_eV/Å": 0.003}, "electrons_in_r²SCAN": {"net_spin_μB": 0, "least_gap_within_one_spin_at_the_k_point_eV": 3.03, "energies_of_other_net_spins_above_it_unrelaxed_eV": {"2 μB": 3.47}}, "top_of_the_host's_phonon_bands_in_r²SCAN": "1121 cm⁻¹, from the force constants of a perfect cell of 168 sites. Those lack the long-range field of the longest longitudinal optical waves, which may lie higher, or in a gap. Without that field a gap among the optical bands can also close, and a mode in it then isn't listed.", "local_modes": [{"r²SCAN_wavenumber_cm⁻¹": 2521, "degeneracy": 1, "lies": "125% above the host's phonon bands", "motion": "It mainly stretches N#2–H#1.", "shares_of_its_kinetic_energy": {"H#1": 0.93, "N#2": 0.07}, "moves_for_a_longest_of_1": {"H#1": "-0.08 0.05 1.00", "N#2": "0.01 -0.01 -0.07"}, "changes_of_bonds_with_those_moves": {"H#1–N#2": 1.07, "H#1–Ti#3": 0.47}, "direction_of_H#1's_move": "6° from the c axis", "isotopes_in_r²SCAN": [{"change": "D in place of H at H#1", "wavenumber_cm⁻¹": 1851, "shift_cm⁻¹": -670.4, "ratio_of_H's_to_D's": 1.362}, {"change": "¹⁵N in place of ¹⁴N at N#2", "wavenumber_cm⁻¹": 2515, "shift_cm⁻¹": -5.7}], "anharmonic_in_r²SCAN": {"fundamental_cm⁻¹": "not given, as the stretch pulls on the neighbours too hard for one coordinate to describe it, which makes its harmonic value rough too", "change_in_N#2–H#1_in_Å_and_energy_in_eV": ["-0.303 2.581", "-0.151 0.400", "0.000 0.000", "0.151 0.156", "0.303 0.373", "0.454 0.501", "0.605 0.623", "0.757 1.091"]}, "by_method_cm⁻¹": {"r²SCAN": 2521, "HSE06": 2591, "PBEsol": 2236, "RPBE": 2445}, "methods'_range_as_%_of_their_mean": 14.5}, {"r²SCAN_wavenumber_cm⁻¹": 1388, "degeneracy": 1, "lies": "24% above the host's phonon bands", "motion": "H#1 moves across its bond to N#2: a bend, or wag.", "shares_of_its_kinetic_energy": {"H#1": 0.92, "N#2": 0.05}, "moves_for_a_longest_of_1": {"H#1": "-0.60 -0.80 -0.01", "N#2": "0.04 0.05 0.00"}, "direction_of_H#1's_move": "90° from the c axis", "isotopes_in_r²SCAN": [{"change": "D in place of H at H#1", "no_value": "It then mixes with other modes, or no longer counts as local."}, {"change": "¹⁵N in place of ¹⁴N at N#2", "wavenumber_cm⁻¹": 1386, "shift_cm⁻¹": -2.3}], "by_method_cm⁻¹": {"r²SCAN": 1388, "HSE06": 1383, "PBEsol": 1340, "RPBE": 1340}, "methods'_range_as_%_of_their_mean": 3.5}, {"r²SCAN_wavenumber_cm⁻¹": 1224, "degeneracy": 1, "lies": "9% above the host's phonon bands", "motion": "H#1 moves across its bond to N#2: a bend, or wag.", "shares_of_its_kinetic_energy": {"H#1": 0.89, "N#2": 0.06}, "moves_for_a_longest_of_1": {"H#1": "0.80 -0.60 0.09", "N#2": "-0.05 0.04 -0.02"}, "changes_of_bonds_with_those_moves": {"H#1–Ti#3": 0.88}, "direction_of_H#1's_move": "85° from the c axis", "isotopes_in_r²SCAN": [{"change": "D in place of H at H#1", "no_value": "It then mixes with other modes, or no longer counts as local."}, {"change": "¹⁵N in place of ¹⁴N at N#2", "wavenumber_cm⁻¹": 1221, "shift_cm⁻¹": -2.1}], "by_method_cm⁻¹": {"r²SCAN": 1224, "HSE06": 1235, "PBEsol": 1189, "RPBE": 1186}, "methods'_range_as_%_of_their_mean": 4.1}, {"r²SCAN_wavenumber_cm⁻¹": 817, "degeneracy": 1, "lies": "in the gap between the host's phonon bands, from 735 to 854 cm⁻¹", "motion": "It's mostly a motion of other atoms, with under a tenth of its kinetic energy on H#1.", "shares_of_its_kinetic_energy": {"N#2": 0.53, "Si#5": 0.09, "N#7": 0.08, "Si#6": 0.07, "H#1": 0.03, "Ti#3": 0.02}, "moves_for_a_longest_of_1": {"H#1": "-0.42 -0.69 -0.01", "N#2": "-0.52 -0.86 0.01", "Ti#3": "-0.01 0.01 -0.11", "N#4": "0.08 -0.03 0.01", "Si#5": "0.08 0.27 0.02", "Si#6": "0.18 0.17 -0.01", "N#7": "-0.02 0.20 0.34"}, "changes_of_bonds_with_those_moves": {"H#1–Ti#3": 0.16}, "isotopes_in_r²SCAN": [{"change": "D in place of H at H#1", "no_value": "It then mixes with other modes, or no longer counts as local."}, {"change": "¹⁵N in place of ¹⁴N at N#2", "no_value": "It then mixes with other modes, or no longer counts as local."}]}], "light_atoms_in_r²SCAN": [{"atom": "H#1", "neighbours_Å": {"N#2": 1.071, "Ti#3": 2.265}, "angle_between_them_°": 62, "nearest_N_O_or_F_that_it_faces": "N#4, at 1.64 Å from it and 2.71 Å from N#2, with an angle of 176° at the H", "principal_axes": [{"axis": "-0.09 0.05 0.99", "force_constant_eV/Å²": 21.9, "own_wavenumber_cm⁻¹": 2430, "quartiles_cm⁻¹": [2520, 2520, 2520]}, {"axis": "0.60 0.80 0.01", "force_constant_eV/Å²": 6.77, "own_wavenumber_cm⁻¹": 1352, "quartiles_cm⁻¹": [1390, 1390, 1390]}, {"axis": "0.79 -0.60 0.10", "force_constant_eV/Å²": 5.21, "own_wavenumber_cm⁻¹": 1186, "quartiles_cm⁻¹": [1220, 1220, 1220]}], "harmonic_zero_point_energy_saved_by_D_meV": 88}], "bonds_by_method_Å": {"H#1–N#2": {"r²SCAN": 1.071, "HSE06": 1.068, "PBEsol": 1.101, "RPBE": 1.079}, "H#1···N#4": {"r²SCAN": 1.643, "HSE06": 1.642, "PBEsol": 1.591, "RPBE": 1.632}}, "host_crystal": {"primitive_cell_Å": ["0.0000 0.0000 -2.9061", "3.8027 -6.5865 0.0000", "-7.6055 0.0000 0.0000"], "supercell_matrices": {"84 sites": [[2, 1, 0], [2, -1, -1], [-2, 0, -1]]}}, "run_times": ["r²SCAN relaxation, force constants and local modes, in VASP, in the small cell (85 atoms): 2,194 s on 16 vCPUs (AMD EPYC).", "HSE06 relaxation and displacements, in VASP, in the small cell (85 atoms): 3,509 s on 16 vCPUs (AMD EPYC).", "PBEsol relaxation and displacements, in VASP, in the small cell (85 atoms): 197 s on 16 vCPUs (Intel Xeon).", "RPBE relaxation and displacements, in VASP, in the small cell (85 atoms): 304 s on 16 vCPUs (AMD EPYC).", "r²SCAN single point at another spin, in VASP, in the small cell (85 atoms): 282 s on 16 vCPUs (AMD EPYC)."]}